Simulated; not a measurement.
{"subject": "Segregation of Sn to the Σ9 (114)[1-10] symmetric tilt boundary of Ir (fcc)", "series": ["Guests at the Σ9 (114)[1-10] symmetric tilt boundary of Ir (fcc), in which the guest changes", "Sn at the grain boundaries of Ir (fcc), in which the boundary changes", "Sn at the Σ9 (114)[1-10] symmetric tilt boundary of fcc metals, in which the host changes"], "method": "Plane-wave PAW r²SCAN, at a cutoff of 570 eV, with no spin–orbit coupling, zero-point energy or entropy. The periodic cell has 200 sites and one guest for every 1.25 nm² of the boundary, 10.9 Å from its images. Its size is fixed, and its second boundary, whose atoms are held, is 11.6 Å away. The learned potential PET-MAD proposed forms at the boundary from 31 starts. r²SCAN relaxed 7 of those forms, mostly the likeliest to be lowest. The perfect crystal, in a cell of 108 sites, was searched likewise. The starts had the guest both on sites and in holes, and an atom that it replaces goes to the perfect crystal. A guest beside a vacancy wasn't tried, and a large one may lie lower there. Relaxations ran to 0.015 eV/Å, looser than the program's default, on 4 k-points with a Gaussian smearing of 0.25 eV. Each energy is a single point on 21 k-points, at a smearing of 0.15 eV, with a search for lower electronic states, extrapolated to no smearing. In those the program solves a few k-points and interpolates to the rest, which isn't its default, and the search's trials take a coarser mesh. The other cells' meshes are about as dense. The other methods are such single points on r²SCAN's lowest structures, scaled to their own volume of Ir: PBEsol (330 eV, lengths × 0.9959) and RPBE (330 eV, lengths × 1.011). Neighbours are an element's atoms up to 1.25 times as far as its nearest. A segregation energy is a form's energy less that of the guest's lowest form in the perfect crystal, so a negative one means that the boundary binds it. Whether the guest would dissolve or precipitate isn't tested.", "known_errors": "In our tests on 14 cases in metals, twice the area moved the lowest segregation energy by 0.04 eV on average (6% of the mean size, and at most 0.20 eV), and the change in the work of separation by 0.05 eV on average (5% of the mean size, and at most 0.39 eV). Harder searches on other potentials found a form over 0.05 eV lower, in the bulk or at the boundary, in none of 40 random cases, and on the faces in 1 of 40.", "lab_check": "This sort missed its lab check, of segregation energies in metals. Differences between guests' enthalpies in one metal were off by 0.43 eV, or 139% of their measured size. The median of three of our higher-energy boundaries stood for a polycrystal. Ours is the lowest site's energy at 0 K, while a measurement is made hot, and averages over many sites.", "clean_boundary": {"method": "r²SCAN", "crystal": "fcc", "sigma": 9, "disorientation_deg": 38.94, "energy_J_m2": 1.63, "excess_volume_A": 0.31, "work_of_separation_J_m2": 4.76, "roomiest_hole_radius_A": 2.07, "roomiest_hole_radius_in_the_bulk_A": 1.92, "repeat_in_coincidence_cells": 1, "found_by": "A search of 18,417 trials on interatomic potentials, ranked by the learned PET-MAD, varied the grains' slide, the boundary's number of atoms and its repeat, at the crystal's composition. r²SCAN relaxed the lowest candidates, and this is the lowest of those that ended soundly, or the simplest that ties with it. Another form lies within 3% of its energy."}, "in_the_perfect_crystal": [{"form": "in place of Ir", "r²SCAN": {"site_without_the_guest": {"neighbours": "12 Ir at a mean 2.72 Å", "Voronoi_volume_A3": 14.2}, "guest_to_neighbours_A": {"Ir": [2.76, 2.76, 2.76, 2.76, 2.76, 2.76, 2.76, 2.76, 2.76, 2.76, 2.76, 2.76]}, "guest_Voronoi_volume_A3": 14.9, "largest_move_of_the_host_A": 0.04, "guest_Bader_charge_e": 1.2}}], "at_the_boundary": [{"form": "in place of Ir, 0.8 Å from the plane", "such_places_per_nm2": 3.19, "r²SCAN": {"site_without_the_guest": {"neighbours": "11 Ir at a mean 2.76 Å", "Voronoi_volume_A3": 15.6}, "guest_to_neighbours_A": {"Ir": [2.73, 2.75, 2.75, 2.78, 2.78, 2.78, 2.79, 2.87, 3.01, 3.01, 3.03]}, "guest_Voronoi_volume_A3": 17.1, "largest_move_of_the_host_A": 0.17, "guest_Bader_charge_e": 1.09, "segregation_energy_eV": -1.17}}, {"form": "in place of Ir, 2.2 Å from the plane (the roomiest site)", "such_places_per_nm2": 3.19, "r²SCAN": {"site_without_the_guest": {"neighbours": "11 Ir at a mean 2.76 Å", "Voronoi_volume_A3": 15.8}, "guest_to_neighbours_A": {"Ir": [2.67, 2.75, 2.75, 2.78, 2.78, 2.83, 2.91, 2.94, 2.95, 2.98, 2.98]}, "guest_Voronoi_volume_A3": 16.9, "largest_move_of_the_host_A": 0.15, "guest_Bader_charge_e": 1.16, "segregation_energy_eV": -1.09}}, {"form": "in place of Ir, 0.9 Å from the plane", "such_places_per_nm2": 3.19, "r²SCAN": {"site_without_the_guest": {"neighbours": "10 Ir at a mean 2.71 Å", "Voronoi_volume_A3": 15.4}, "guest_to_neighbours_A": {"Ir": [2.71, 2.73, 2.75, 2.75, 2.79, 2.79, 2.83, 2.83, 2.97, 2.97, 3.19, 3.19]}, "guest_Voronoi_volume_A3": 16.6, "largest_move_of_the_host_A": 0.17, "guest_Bader_charge_e": 1.11, "segregation_energy_eV": -1.07}}, {"form": "in place of Ir, 0.6 Å from the plane", "such_places_per_nm2": 3.19, "r²SCAN": {"site_without_the_guest": {"neighbours": "13 Ir at a mean 2.85 Å", "Voronoi_volume_A3": 15.4}, "guest_to_neighbours_A": {"Ir": [2.74, 2.74, 2.76, 2.76, 2.79, 2.79, 2.87, 2.87, 2.88, 2.88, 3.1, 3.24, 3.24]}, "guest_Voronoi_volume_A3": 16.4, "largest_move_of_the_host_A": 0.1, "guest_Bader_charge_e": 1.1, "segregation_energy_eV": -0.85}}, {"form": "in place of Ir, 1.8 Å from the plane", "such_places_per_nm2": 3.19, "r²SCAN": {"site_without_the_guest": {"neighbours": "12 Ir at a mean 2.79 Å", "Voronoi_volume_A3": 15.4}, "guest_to_neighbours_A": {"Ir": [2.77, 2.77, 2.77, 2.8, 2.8, 2.81, 2.81, 2.95, 2.95, 2.95, 2.95, 2.96]}, "guest_Voronoi_volume_A3": 16.5, "largest_move_of_the_host_A": 0.14, "guest_Bader_charge_e": 1.07, "segregation_energy_eV": -0.76}}, {"form": "in place of Ir, 1.8 Å from the plane", "such_places_per_nm2": 3.19, "r²SCAN": {"site_without_the_guest": {"neighbours": "11 Ir at a mean 2.73 Å", "Voronoi_volume_A3": 15.2}, "guest_to_neighbours_A": {"Ir": [2.71, 2.76, 2.76, 2.77, 2.78, 2.78, 2.78, 2.85, 2.88, 2.88, 2.89]}, "guest_Voronoi_volume_A3": 16.4, "largest_move_of_the_host_A": 0.15, "guest_Bader_charge_e": 1.1, "segregation_energy_eV": -0.72}}, {"form": "in place of Ir, 3.7 Å from the plane (the tightest site)", "such_places_per_nm2": 3.19, "r²SCAN": {"site_without_the_guest": {"neighbours": "12 Ir at a mean 2.71 Å", "Voronoi_volume_A3": 14.1}, "guest_to_neighbours_A": {"Ir": [2.63, 2.67, 2.67, 2.75, 2.75, 2.78, 2.78, 2.79, 2.86, 2.86, 2.89, 2.89]}, "guest_Voronoi_volume_A3": 15.1, "largest_move_of_the_host_A": 0.18, "guest_Bader_charge_e": 1.15, "segregation_energy_eV": 0.11}}], "lowest_form": {"segregation_energy_eV": {"r²SCAN": -1.17, "PBEsol": -1.28, "RPBE": -1.15}, "agreement": "The methods agree on the sign. In r²SCAN, PBEsol and RPBE the boundary binds the guest. They span 0.13 eV, or 10% of the largest."}, "cohesion": {"method": "The cell is parted at the weakest cut that was found for the clean boundary (others may be as weak) by 13 Å of vacuum, with a dipole correction, and relaxed. The change in the work of separation is the guest's energy on the faces less that in its lowest form at the boundary (Rice and Wang's measure), so a positive one strengthens it and a negative one embrittles it. This is ideal brittle parting, with no plasticity, and it matters only as far as the guest gathers there. r²SCAN relaxed 3 of the potential's forms on the faces.", "lab_check": "This sort passed its lab check, of the sign of a guest's effect on cohesion in metals. Most of those measurements are loose, and the size of the change is unchecked.", "doubts": ["Some of these results are doubtful; see the notes after them."], "with_the_guest_in_its_lowest_form_on_or_just_under_either_face": {"form": "added, in the outermost plane of a face", "r²SCAN": {"guest_to_neighbours_A": {"Ir": [2.74, 2.74, 2.83, 2.83, 2.91]}, "largest_move_of_the_host_A": 0.08, "guest_Bader_charge_e": 0.68, "change_in_work_function_eV": -0.14, "segregation_energy_eV": -2.99}, "change_in_work_of_separation_eV_per_guest": {"r²SCAN": -1.82, "PBEsol": -1.82, "RPBE": -1.7}, "at_this_coverage": {"r²SCAN": {"J_m2": -0.23, "percent_of_the_clean_work": -4.9}}, "agreement": "The methods agree on the sign. In r²SCAN, PBEsol and RPBE it lowers the work of separation of the boundary. They span 0.12 eV, or 7% of the largest."}, "with_the_guest_left_where_that_cut_finds_it": {"form": "in place of Ir, in the outermost plane of a face", "r²SCAN": {"site_without_the_guest": {"neighbours": "8 Ir at a mean 2.70 Å"}, "guest_off_that_site_A": 0.39, "guest_to_neighbours_A": {"Ir": [2.85, 2.85, 2.87, 2.87, 2.87, 2.9, 2.91, 2.95]}, "largest_move_of_the_host_A": 0.12, "guest_Bader_charge_e": 0.77, "change_in_work_function_eV": -0.1, "segregation_energy_eV": -2.55}, "change_in_work_of_separation_eV_per_guest": {"r²SCAN": -1.38, "PBEsol": -1.42, "RPBE": -1.29}, "at_this_coverage": {"r²SCAN": {"J_m2": -0.18, "percent_of_the_clean_work": -3.7}}, "agreement": "The methods agree on the sign. In r²SCAN, PBEsol and RPBE it lowers the work of this parting, which isn't the easiest. They span 0.13 eV, or 9% of the largest."}, "notes_on_the_results": {"doubts": ["The parted cell's thin grains or its second boundary changed as it relaxed. "]}}, "structure": {"about": "The lowest form at the boundary, relaxed in r²SCAN, in Å, from the guest outwards. The boundary is normal to z.", "cell": [[10.875, 0.0, 0.0], [5.438, 11.535, 0.0], [0.0, 0.0, 23.283]], "atoms": "Sn 0.00 0.00 0.00; Ir 0.00 -0.52 2.68; Ir -1.39 -1.74 -1.61; Ir 1.39 -1.74 -1.61; Ir 2.78 -0.01 -0.03; Ir -2.78 -0.01 -0.03; Ir 1.39 2.40 -0.20; Ir -1.39 2.40 -0.20; Ir 0.00 2.05 2.01; Ir 1.39 -2.41 1.15; Ir -1.39 -2.41 1.15; Ir 0.00 0.24 -3.02; Ir 0.00 2.89 -2.37; Ir -2.71 -0.53 2.63; Ir 2.71 -0.53 2.63; Ir 2.72 2.01 1.98; Ir -2.72 2.01 1.98; Ir -2.72 0.24 -2.91; Ir 2.72 0.24 -2.91; Ir 0.00 -4.33 -0.23; Ir 0.00 -2.33 -3.86; Ir 1.36 1.33 4.15; Ir -1.36 1.33 4.15; Ir 0.00 4.50 0.97; Ir 0.00 -3.07 3.44; Ir 2.72 2.90 -2.38; Ir -2.72 2.90 -2.38; Ir 4.08 2.32 -0.22; Ir -4.08 2.32 -0.22; Ir -4.08 -1.70 -1.62; Ir 4.08 -1.70 -1.62; Ir 4.07 -2.29 1.06; Ir -4.07 -2.29 1.06; Ir 1.36 2.10 -4.48; Ir -1.36 2.10 -4.48; Ir -2.72 -4.36 -0.22; Ir 2.72 -4.36 -0.21; Ir 1.36 -4.28 -2.59; Ir -1.36 -4.28 -2.59; Ir -1.37 -1.19 4.90; Ir 1.37 -1.19 4.90; Ir 2.72 -2.34 -3.88; Ir -2.72 -2.34 -3.88; Ir 1.36 3.96 3.23; Ir -1.37 3.96 3.23; Ir 1.36 5.02 -1.20; Ir -1.36 5.02 -1.19; Ir 2.72 4.51 0.98; Ir -2.73 4.51 0.98; Ir 2.72 -3.08 3.46; Ir -2.72 -3.08 3.46; Ir -5.44 -0.02 -0.01; Ir -1.36 -0.42 -5.25; Ir 1.37 -0.41 -5.25; Ir 1.36 -5.00 2.13; Ir -1.36 -5.00 2.13; Ir 4.08 1.33 4.16; Ir -4.08 1.33 4.16; Ir -5.44 -0.53 2.64; Ir 5.44 2.02 1.98; Ir 5.44 0.24 -2.93; Ir 1.36 4.73 -3.75; Ir -1.36 4.73 -3.75; Ir 0.00 3.27 5.47; Ir 4.08 2.10 -4.48; Ir -4.08 2.10 -4.48; Ir -4.08 -4.26 -2.58; Ir 0.00 0.74 6.40; Ir 4.08 -1.19 4.88; Ir -4.08 -1.19 4.88; Ir 4.08 3.95 3.22; Ir 4.08 5.02 -1.20; Ir 5.44 2.89 -2.37; Ir 4.08 -0.41 -5.24; Ir -4.08 -0.41 -5.25; Ir -4.08 -4.98 2.13; Ir 0.00 -4.86 -4.91; Ir 2.72 3.27 5.47; Ir -2.72 3.27 5.47; Ir 0.00 1.53 -6.77; Ir 1.36 -3.72 5.72; Ir -1.36 -3.72 5.72; Ir -1.36 -2.93 -6.18; Ir 1.36 -2.93 -6.18; Ir -5.44 -4.37 -0.20; Ir 2.72 0.74 6.40; Ir -2.72 0.74 6.40; Ir -5.44 -2.34 -3.88; Ir 5.44 4.48 0.97; Ir -5.44 -3.08 3.44; Ir 0.00 4.05 -5.93; Ir 0.00 -5.67 4.46; Ir 4.08 4.73 -3.75; Ir 0.00 -1.78 7.17; Ir 2.72 -4.87 -4.91; Ir -2.72 -4.87 -4.91; Ir -2.72 1.53 -6.77; Ir 2.72 1.53 -6.77; Ir 0.00 -1.00 -7.50; Ir 2.72 4.05 -5.93; Ir -2.72 4.05 -5.93; Ir 2.72 -5.66 4.46; Ir -2.72 -5.66 4.46; Ir 2.72 -1.78 7.16; Ir -2.72 -1.78 7.16; Ir -4.08 -3.72 5.72; Ir -4.08 -2.93 -6.18; Ir 2.72 -1.00 -7.50; Ir -2.72 -1.00 -7.50; Ir 1.36 2.66 7.78; Ir -1.36 2.66 7.78; Ir 5.44 3.27 5.47; Ir -6.80 -4.26 -2.58; Ir 5.44 0.74 6.40; Ir 6.79 3.95 3.22; Ir 6.80 5.02 -1.20; Ir 1.36 5.19 6.74; Ir -1.36 5.19 6.74; Ir -6.79 -4.98 2.13; Ir -5.44 -4.86 -4.90; Ir -1.36 0.07 8.70; Ir 1.36 0.07 8.70; Ir 5.44 1.53 -6.77; Ir -1.36 3.43 -8.21; Ir 1.36 3.43 -8.21; Ir 5.44 4.05 -5.93; Ir -5.44 -5.66 4.46; Ir 0.00 -4.41 7.90; Ir 6.80 4.73 -3.75; Ir 1.36 0.88 -9.00; Ir -1.36 0.88 -9.00; Ir -5.44 -1.79 7.16; Ir 0.00 -3.61 -8.43; Ir 1.36 -5.54 -7.19; Ir -1.36 -5.54 -7.19; Ir 4.07 2.66 7.78; Ir -4.08 2.66 7.78; Ir -5.44 -1.00 -7.50; Ir 4.08 5.19 6.75; Ir 2.72 -4.41 7.90; Ir -2.72 -4.41 7.90; Ir -2.72 -3.61 -8.43; Ir 2.72 -3.61 -8.43; Ir 4.08 0.07 8.70; Ir -4.08 0.07 8.70; Ir -6.80 -3.72 5.72; Ir -6.80 -2.93 -6.18; Ir 1.36 -2.56 9.28; Ir -1.36 -2.56 9.28; Ir 4.08 3.43 -8.21; Ir 1.36 -1.68 -9.66; Ir -1.36 -1.68 -9.66; Ir 4.08 0.88 -9.00; Ir -4.08 0.88 -9.00; Ir -4.08 -5.54 -7.19; Ir 0.00 4.57 9.09; Ir 0.00 1.99 10.02; Ir 4.08 -2.56 9.28; Ir -4.08 -2.56 9.28; Ir 2.72 4.57 9.09; Ir -2.72 4.57 9.09; Ir -5.44 -4.42 7.90; Ir 2.72 1.99 10.02; Ir -2.72 1.99 10.02; Ir 4.08 -1.68 -9.66; Ir -4.08 -1.68 -9.66; Ir -5.44 -3.61 -8.43; Ir 6.79 5.19 6.75; Ir 0.00 5.35 -9.51; Ir 0.00 2.66 -10.60; Ir 6.80 3.43 -8.21; Ir 2.72 5.35 -9.51; Ir -2.72 5.35 -9.51; Ir 2.72 2.66 -10.60; Ir -2.72 2.66 -10.60; Ir -6.80 -5.54 -7.19; Ir 0.00 -4.68 10.44; Ir 1.36 -4.13 -10.68; Ir -1.36 -4.13 -10.68; Ir 5.44 4.57 9.09; Ir 0.00 -1.91 11.41; Ir 5.44 1.99 10.02; Ir 1.36 0.39 -11.60; Ir -1.36 0.39 -11.60; Ir 2.72 -4.68 10.44; Ir -2.72 -4.68 10.44; Ir 2.72 -1.91 11.41; Ir -2.72 -1.91 11.41; Ir -4.08 -4.13 -10.68; Ir 5.44 5.35 -9.51; Ir 5.44 2.66 -10.60; Ir 4.08 0.39 -11.60; Ir -4.08 0.39 -11.60; Ir 1.36 4.74 11.47; Ir -1.36 4.74 11.47; Ir -5.44 -4.68 10.44; Ir -5.44 -1.91 11.41; Ir 4.08 4.74 11.47; Ir -6.80 -4.13 -10.68; Ir 6.80 4.74 11.47"}, "run_times": ["relaxations with the learned potential PET-MAD, which propose the guest's sites, 3 runs (108 to 200 atoms): 146 to 448 s each on 16 vCPUs (AMD EPYC, Intel Xeon).", "r²SCAN relaxation, 4 runs (108 to 109 atoms): 135 to 629 s each on 8 vCPUs (AMD EPYC, Intel Xeon).", "r²SCAN single point, with a search for lower electronic states, in the DFT code (108 atoms): 302 s on 16 vCPUs (AMD EPYC).", "r²SCAN single point, with a search for lower electronic states, in the DFT code, 3 runs (108 to 200 atoms): 38 to 125 s each on one H200.", "PBEsol stresses of the perfect crystal, for its lattice, in the DFT code (1 atoms): 5 s on 16 vCPUs (AMD EPYC).", "PBEsol single point, with a search for lower electronic states, in the DFT code, 2 runs (108 atoms): 139 to 190 s each on 8 vCPUs (AMD EPYC).", "RPBE stresses of the perfect crystal, for its lattice, in the DFT code (1 atoms): 5 s on 16 vCPUs (AMD EPYC).", "RPBE single point, with a search for lower electronic states, in the DFT code, 2 runs (108 atoms): 145 to 203 s each on 8 vCPUs (AMD EPYC).", "r²SCAN relaxation, 2 runs (200 atoms): 14 to 30 s each on one H200.", "r²SCAN relaxation, 8 runs (200 atoms): 327 to 1,209 s each on 16 vCPUs (AMD EPYC, Intel Xeon, Intel Xeon 6975P-C).", "r²SCAN single point, with a search for lower electronic states, in the DFT code, 7 runs (200 atoms): 985 to 1,675 s each on 32 vCPUs (AMD EPYC, Intel Xeon).", "PBEsol single point, with a search for lower electronic states, in the DFT code (200 atoms): 953 s on 16 vCPUs (AMD EPYC 9755).", "PBEsol single point, with a search for lower electronic states, in the DFT code, 2 runs (200 atoms): 32 to 39 s each on one H200.", "RPBE single point, with a search for lower electronic states, in the DFT code (200 atoms): 788 s on 16 vCPUs (AMD EPYC).", "RPBE single point, with a search for lower electronic states, in the DFT code, 2 runs (200 atoms): 35 to 47 s each on one H200.", "r²SCAN relaxation, 4 runs (200 to 201 atoms): 27 to 34 s each on one H100.", "r²SCAN single point, with a search for lower electronic states, in the DFT code, 2 runs (200 to 201 atoms): 143 to 157 s each on one H100.", "PBEsol single point, with a search for lower electronic states, in the DFT code, 2 runs (200 to 201 atoms): 41 to 43 s each on one H100.", "RPBE single point, with a search for lower electronic states, in the DFT code, 2 runs (200 to 201 atoms): 52 to 53 s each on one H100."]}